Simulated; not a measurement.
{"material": "P4₂/mnm SnO₂(100) on P4₂/nmc HfO₂(001)", "family": "junctions of semiconductors and insulators", "design": {"substrate": "HfO2 P4_2/nmc", "film": "SnO2", "fit": 1}, "method": "One abrupt interface between two stoichiometric slabs in vacuum, at 0 K, with the film strained to the substrate. Each crystal was relaxed beforehand in r²SCAN+rVV10 in VASP. The learned potential PET-MAD ranked its faces and endings, and with D3 chose the arrangement, and but for a ferromagnet set the film's thinning and inner displacements and each slab's far face, which DFT holds as they are. r²SCAN+rVV10 in our DFT code (PAW, 480 eV, dipole correction) relaxed up to 6 Å on each side of the interface, and the same atoms of each slab alone, for up to three pairs of endings. The values are those of the pair with the highest work of separation less what its two cuts cost in the potential. Band edges are those of the unstrained bulk crystals in HSE06, plus any spin–orbit shift from r²SCAN in VASP, lined up by the atoms' potentials in each slab's middle, and followed to the interface along any field there.", "check_against_measurements": {"summary": "The valence offsets were compared with published measurements on 103 pairs, whatever face was measured, and the conduction offsets on 40, many of them derived from measured gaps. They were 0.91 and 0.93 eV off (root mean square). Half of the valence offsets were within 0.38 eV, but 19 missed by over 1 eV, and the worst by 3.9 eV. Sorted afterwards, those with a face that is said to be made neutral by a partly filled plane, or with a warning of a field, did no better than predicting no change, and those with a gap of over 6 eV were about 1.2 eV off. The work and the dipole are unchecked. About a fifth of the library was added after this comparison: most of its magnets, ordered alloys and semimetals, every crystal of over 24 atoms, and those with Pr, Nd or a noble gas.", "properties": {"valence offset": {"bar": "missed, with a mean error in a change of 0.92 eV, against a bar of 0.35 and 1.76 for predicting no change", "least_change_taken_as_resolved": "0.95 eV"}, "conduction offset": {"bar": "missed, with a mean error in a change of 0.70 eV, against a bar of 0.35 and 1.42 for predicting no change", "least_change_taken_as_resolved": "0.95 eV"}}}, "warnings": ["Nothing tests whether the two crystals would react, or whether this interface could be grown. Other faces, endings or oxygen contents can give very different values."], "caution": "Some of these results are doubtful; see the notes after them.", "substrate": {"formula": "HfO2", "space_group": "P4_2/nmc", "lattice_lengths_A": [3.564, 3.564, 5.152], "face": "(001)", "cells_in_the_ending": 1, "outer_planes_before_relaxing": "O, Hf at 1.0 Å, O at 2.1 Å, O at 2.6 Å", "hse06_gap_eV": 6.3, "spin_orbit_coupling_included": true, "bare_ionisation_energy_eV": 9.05, "bare_electron_affinity_eV": 2.75}, "film": {"formula": "SnO2", "space_group": "P4_2/mnm", "lattice_lengths_A": [4.752, 4.752, 3.205], "face": "(100)", "cells_in_the_ending": 1, "outer_planes_before_relaxing": "O, Sn at 0.9 Å, O at 1.8 Å, O at 2.4 Å", "hse06_gap_eV": 2.85, "spin_orbit_coupling_included": true, "bare_ionisation_energy_eV": 9.33, "bare_electron_affinity_eV": 6.47}, "fit": "5 cells of SnO₂(100) on 6 of HfO₂(001), with [012] along [120], in 76.2 Å² and 246 atoms; the film is strained by +0.6% and −0.5% in the plane and +0.0% along its normal", "values": {"valence_offset_eV": 0.2, "conduction_offset_eV": -3.26, "work_of_separation_J_per_m2": 1.98, "shortest_distance_across_A": 1.99, "interface_dipole_eV": 0.47, "alignment": "straddling (type I), with the lower conduction edge in SnO₂ and the higher valence edge in SnO₂"}, "standard_errors": {}, "definitions": {"valence_offset_eV": "The film's valence edge less the substrate's.", "conduction_offset_eV": "The film's conduction edge less the substrate's.", "work_of_separation_J_per_m2": "The energy to part the interface into two relaxed slabs, with the film still strained.", "shortest_distance_across_A": "The shortest distance between an atom of the substrate and one of the film.", "interface_dipole_eV": "How far joining raises the film's levels against the substrate's, from where a common vacuum level puts them."}, "search": ["the learned potential PET-MAD, with D3's dispersion, relaxed 32 placings, and has a work of separation of 1.80 J/m² for this one", "HfO₂ ends, before relaxing and in one cell of its face, in O, Hf at 1.0 Å, O at 2.1 Å, O at 2.6 Å", "SnO₂ ends, before relaxing and in one cell of its face, in O, Sn at 0.9 Å, O at 1.8 Å, O at 2.4 Å"], "other_endings": [], "bonding": "shortest distance across 1.99 Å (Sn–O, the film's atom first); contacts within 1.17 times their covalent radii and 0.7 Å of both atoms' shortest: Sn–O 7.9 per nm² at 1.99–2.23 Å, O–Hf 7.9 per nm² at 2.04–2.46 Å", "structure": {"cell_A": [[3.564, 7.128, 0.0], [-7.128, 7.128, 0.0], [0.0, 0.0, 50.4]], "symbols": "O Hf O O Hf O O Hf O O Hf O O Hf O O Hf O O Hf O O Hf O O Hf O O Hf O O Hf O O Hf O O Hf O O Hf O O Hf O O Hf O O Hf O O Hf O O Hf O O Hf O O Hf O O Hf O O Hf O O Hf O O Hf O O Hf O O Hf O O Hf O O Hf O O Hf O O Hf O O Hf O O Hf O O Hf O O Hf O O Hf O O Hf O O Hf O O Hf O O Hf O O Hf O O Hf O O Sn O O Sn O O Sn O O Sn O O Sn O O Sn O O Sn O O Sn O O Sn O O Sn O O Sn O O Sn O O Sn O O Sn O O Sn O O Sn O O Sn O O Sn O O Sn O O Sn O O Sn O O Sn O O Sn O O Sn O O Sn O O Sn O O Sn O O Sn O O Sn O O Sn O O Sn O O Sn O O Sn O O Sn O O Sn O O Sn O O Sn O O Sn O O Sn O O Sn O", "substrate_atoms": 126, "positions_from_the_learned_potential_A": [[-1.81, 3.57, 6.71], [-1.8, 5.35, 7.66], [-3.59, 5.36, 8.59], [-1.8, 3.57, 9.32], [-0.02, 10.69, 10.29], [-3.57, 5.35, 11.29], [-1.78, 3.56, 11.89], [-1.78, 5.35, 12.9], [-3.56, 5.35, 13.94], [-1.78, 3.56, 14.44], [-3.56, 3.56, 15.48], [-3.56, 5.35, 16.52], [-1.78, 3.56, 17.02], [-1.78, 5.35, 18.06], [-3.59, 5.39, 19.08], [-1.86, 3.56, 19.66], [-3.58, 3.6, 20.76], [-3.84, 5.48, 21.62], [-2.4, 3.59, 22.6], [-1.7, 5.42, 23.17], [-3.4, 6.52, 24.12], [-1.81, 7.14, 6.71], [-1.8, 8.92, 7.66], [-3.59, 8.92, 8.59], [-1.8, 7.14, 9.32], [-3.59, 7.13, 10.29], [-3.57, 8.91, 11.29], [-1.78, 7.13, 11.89], [-1.78, 8.91, 12.9], [-3.56, 8.91, 13.94], [-1.78, 7.13, 14.44], [-3.56, 7.13, 15.48], [-3.56, 8.91, 16.52], [-1.78, 7.13, 17.02], [-1.78, 8.91, 18.06], [-3.55, 8.88, 19.11], [-1.78, 7.1, 19.54], [-3.5, 7.23, 20.6], [-3.74, 8.95, 21.8], [-1.9, 7.23, 22.13], [-2.22, 8.87, 23.36], [1.72, 3.59, 24.5], [-1.81, 10.7, 6.71], [-1.8, 12.48, 7.66], [-3.59, 12.48, 8.59], [-1.8, 10.7, 9.32], [-3.59, 10.69, 10.29], [-3.57, 12.48, 11.29], [-1.78, 10.69, 11.89], [-5.35, 5.35, 12.9], [-3.56, 12.47, 13.94], [-1.78, 10.69, 14.44], [-3.56, 10.69, 15.48], [-3.56, 12.47, 16.52], [-1.78, 10.69, 17.02], [-5.35, 5.35, 18.06], [-3.54, 12.51, 19.13], [-1.81, 10.66, 19.72], [-3.59, 10.71, 20.72], [-3.5, 12.43, 21.79], [-1.81, 10.62, 22.47], [-5.11, 5.5, 23.29], [-3.17, 12.35, 24.49], [-5.37, 7.14, 6.71], [-5.37, 8.92, 7.66], [-0.02, 1.79, 8.59], [-5.37, 7.14, 9.32], [3.54, 7.13, 10.29], [-0.0, 1.78, 11.29], [-5.34, 7.13, 11.89], [-5.35, 8.91, 12.9], [0.0, 1.78, 13.94], [-5.35, 7.13, 14.44], [0.0, 0.0, 15.48], [0.0, 1.78, 16.52], [-5.35, 7.13, 17.02], [-5.35, 8.91, 18.06], [-0.0, 1.86, 19.08], [-5.39, 7.23, 19.74], [3.51, 7.12, 20.76], [-0.35, 1.93, 21.66], [-5.8, 7.32, 22.52], [1.0, 2.07, 23.27], [-0.78, 2.29, 24.25], [1.76, 3.57, 6.71], [1.76, 5.35, 7.66], [-0.02, 5.36, 8.59], [1.76, 3.57, 9.32], [-0.02, 3.56, 10.29], [-0.0, 5.35, 11.29], [-5.34, 10.69, 11.89], [1.78, 5.35, 12.9], [-0.0, 5.35, 13.94], [1.78, 3.56, 14.44], [0.0, 3.56, 15.48], [-0.0, 5.35, 16.52], [1.78, 3.56, 17.02], [1.78, 5.35, 18.06], [0.02, 5.29, 19.04], [-5.27, 10.69, 19.53], [0.06, 3.59, 20.5], [-0.55, 5.27, 21.42], [1.55, 3.74, 22.05], [2.13, 5.32, 23.46], [0.2, 5.77, 23.75], [1.76, 7.14, 6.71], [1.76, 8.92, 7.66], [-0.02, 8.92, 8.59], [1.76, 7.14, 9.32], [-0.02, 7.13, 10.29], [-0.0, 8.91, 11.29], [1.78, 7.13, 11.89], [1.78, 8.91, 12.9], [0.0, 8.91, 13.94], [1.78, 7.13, 14.44], [0.0, 7.13, 15.48], [0.0, 8.91, 16.52], [1.78, 7.13, 17.02], [1.78, 8.91, 18.06], [-0.01, 8.85, 19.04], [1.78, 7.11, 19.59], [-0.02, 7.07, 20.59], [-0.02, 8.84, 21.56], [1.74, 7.0, 22.12], [1.23, 8.7, 23.2], [-0.47, 8.35, 24.3], [-3.72, 7.03, 43.69], [-5.41, 6.84, 42.65], [-4.47, 8.55, 41.79], [-4.8, 5.62, 41.14], [-2.94, 5.47, 40.25], [-6.08, 8.2, 39.34], [-3.59, 6.78, 38.8], [-5.43, 6.89, 37.88], [-4.42, 8.43, 36.95], [-4.77, 5.58, 36.43], [-2.94, 5.47, 35.51], [-6.09, 8.2, 34.58], [-3.59, 6.78, 34.06], [-5.43, 6.89, 33.13], [-4.42, 8.43, 32.2], [-4.77, 5.58, 31.68], [-2.94, 5.47, 30.75], [-6.09, 8.21, 29.85], [-3.56, 6.76, 29.3], [-5.44, 6.88, 28.48], [-4.38, 8.38, 27.54], [-4.89, 5.64, 26.98], [-3.11, 5.6, 26.08], [-5.89, 8.16, 25.14], [1.27, 4.17, 43.69], [-0.42, 3.99, 42.65], [0.52, 5.69, 41.79], [0.19, 2.77, 41.14], [-5.08, 9.75, 40.25], [-1.09, 5.35, 39.34], [1.4, 3.92, 38.8], [-0.44, 4.04, 37.88], [0.57, 5.58, 36.95], [0.22, 2.73, 36.43], [-5.08, 9.74, 35.51], [-1.1, 5.35, 34.58], [1.4, 3.93, 34.06], [-0.44, 4.04, 33.13], [0.57, 5.58, 32.2], [0.22, 2.73, 31.68], [-5.08, 9.74, 30.75], [-1.09, 5.38, 29.8], [1.36, 3.95, 29.3], [-0.48, 4.08, 28.33], [0.6, 5.57, 27.31], [0.25, 2.73, 26.98], [-4.99, 9.67, 26.15], [-1.4, 5.19, 25.22], [-0.87, 8.45, 43.69], [-2.56, 8.27, 42.65], [-1.62, 9.97, 41.79], [-1.95, 7.05, 41.14], [-0.09, 6.9, 40.25], [-3.23, 9.62, 39.34], [-0.74, 8.2, 38.8], [-2.58, 8.32, 37.88], [-1.56, 9.86, 36.95], [-1.92, 7.01, 36.43], [-0.09, 6.89, 35.51], [-3.24, 9.63, 34.58], [-0.74, 8.2, 34.06], [-2.58, 8.32, 33.13], [-1.56, 9.86, 32.2], [-1.92, 7.01, 31.68], [-0.09, 6.89, 30.75], [-3.24, 9.63, 29.82], [-0.71, 8.2, 29.3], [-2.52, 8.31, 28.39], [-1.55, 9.89, 27.45], [-1.91, 7.12, 26.82], [-0.06, 6.79, 25.76], [-3.12, 9.49, 25.07], [-3.0, 12.73, 43.69], [2.43, 5.42, 42.65], [3.37, 7.12, 41.79], [-4.08, 11.33, 41.14], [-2.23, 11.17, 40.25], [1.76, 6.77, 39.34], [-2.88, 12.48, 38.8], [2.41, 5.47, 37.88], [3.42, 7.01, 36.95], [-4.06, 11.28, 36.43], [-2.22, 11.17, 35.51], [1.75, 6.78, 34.58], [-2.88, 12.48, 34.06], [2.41, 5.47, 33.13], [3.42, 7.01, 32.2], [-4.06, 11.28, 31.68], [-2.22, 11.17, 30.75], [1.74, 6.8, 29.81], [-2.92, 12.49, 29.35], [2.37, 5.47, 28.4], [3.43, 6.98, 27.49], [-4.05, 11.24, 27.03], [-2.3, 11.18, 26.04], [1.89, 7.03, 24.85], [-1.58, 2.75, 43.69], [0.29, 9.7, 42.65], [-2.34, 4.27, 41.79], [0.91, 8.48, 41.14], [-0.8, 1.19, 40.25], [-0.38, 11.05, 39.34], [-1.45, 2.5, 38.8], [0.27, 9.74, 37.88], [-2.28, 4.16, 36.95], [0.93, 8.43, 36.43], [-0.8, 1.19, 35.51], [-0.39, 11.05, 34.58], [-1.45, 2.5, 34.06], [0.27, 9.74, 33.13], [-2.28, 4.16, 32.2], [0.93, 8.43, 31.68], [-0.8, 1.19, 30.75], [-0.39, 11.05, 29.82], [-1.44, 2.5, 29.28], [0.3, 9.71, 28.34], [-2.36, 4.2, 27.48], [0.95, 8.43, 26.81], [-0.68, 1.18, 26.05], [-4.25, 4.26, 24.89]], "relaxed_positions_A": [[-1.81, 3.57, 6.71], [-1.8, 5.35, 7.66], [-3.59, 5.36, 8.59], [-1.8, 3.57, 9.32], [-0.02, 10.69, 10.29], [-3.57, 5.35, 11.29], [-1.78, 3.56, 11.89], [-1.78, 5.35, 12.9], [-3.56, 5.35, 13.94], [-1.78, 3.56, 14.44], [-3.56, 3.56, 15.48], [-3.56, 5.35, 16.52], [-1.78, 3.56, 17.02], [-1.78, 5.35, 18.06], [-3.59, 5.41, 19.08], [-1.86, 3.57, 19.65], [-3.59, 3.56, 20.73], [-3.83, 5.45, 21.61], [-2.4, 3.57, 22.57], [-1.72, 5.4, 23.15], [-3.41, 6.53, 24.1], [-1.81, 7.14, 6.71], [-1.8, 8.92, 7.66], [-3.59, 8.92, 8.59], [-1.8, 7.14, 9.32], [-3.59, 7.13, 10.29], [-3.57, 8.91, 11.29], [-1.78, 7.13, 11.89], [-1.78, 8.91, 12.9], [-3.56, 8.91, 13.94], [-1.78, 7.13, 14.44], [-3.56, 7.13, 15.48], [-3.56, 8.91, 16.52], [-1.78, 7.13, 17.02], [-1.78, 8.91, 18.06], [-3.55, 8.88, 19.13], [-1.77, 7.11, 19.53], [-3.5, 7.2, 20.59], [-3.78, 8.93, 21.84], [-1.91, 7.21, 22.11], [-2.22, 8.85, 23.34], [1.71, 3.59, 24.48], [-1.81, 10.7, 6.71], [-1.8, 12.48, 7.66], [-3.59, 12.48, 8.59], [-1.8, 10.7, 9.32], [-3.59, 10.69, 10.29], [-3.57, 12.48, 11.29], [-1.78, 10.69, 11.89], [-5.35, 5.35, 12.9], [-3.56, 12.47, 13.94], [-1.78, 10.69, 14.44], [-3.56, 10.69, 15.48], [-3.56, 12.47, 16.52], [-1.78, 10.69, 17.02], [-5.35, 5.35, 18.06], [-3.55, 12.54, 19.14], [-1.82, 10.7, 19.71], [-3.6, 10.68, 20.73], [-3.51, 12.42, 21.79], [-1.83, 10.6, 22.45], [-5.12, 5.48, 23.26], [-3.17, 12.34, 24.48], [-5.37, 7.14, 6.71], [-5.37, 8.92, 7.66], [-0.02, 1.79, 8.59], [-5.37, 7.14, 9.32], [3.54, 7.13, 10.29], [-0.0, 1.78, 11.29], [-5.34, 7.13, 11.89], [-5.35, 8.91, 12.9], [0.0, 1.78, 13.94], [-5.35, 7.13, 14.44], [0.0, 0.0, 15.48], [0.0, 1.78, 16.52], [-5.35, 7.13, 17.02], [-5.35, 8.91, 18.06], [-0.0, 1.86, 19.08], [-5.38, 7.24, 19.74], [3.5, 7.1, 20.73], [-0.36, 1.92, 21.65], [-5.81, 7.29, 22.5], [1.02, 2.04, 23.23], [-0.78, 2.27, 24.23], [1.76, 3.57, 6.71], [1.76, 5.35, 7.66], [-0.02, 5.36, 8.59], [1.76, 3.57, 9.32], [-0.02, 3.56, 10.29], [-0.0, 5.35, 11.29], [-5.34, 10.69, 11.89], [1.78, 5.35, 12.9], [0.0, 5.35, 13.94], [1.78, 3.56, 14.44], [0.0, 3.56, 15.48], [0.0, 5.35, 16.52], [1.78, 3.56, 17.02], [1.78, 5.35, 18.06], [0.02, 5.29, 19.04], [-5.27, 10.69, 19.53], [0.06, 3.58, 20.49], [-0.56, 5.25, 21.41], [1.54, 3.73, 22.03], [2.12, 5.3, 23.44], [0.19, 5.79, 23.73], [1.76, 7.14, 6.71], [1.76, 8.92, 7.66], [-0.02, 8.92, 8.59], [1.76, 7.14, 9.32], [-0.02, 7.13, 10.29], [-0.0, 8.91, 11.29], [1.78, 7.13, 11.89], [1.78, 8.91, 12.9], [0.0, 8.91, 13.94], [1.78, 7.13, 14.44], [0.0, 7.13, 15.48], [0.0, 8.91, 16.52], [1.78, 7.13, 17.02], [1.78, 8.91, 18.06], [-0.02, 8.92, 19.06], [1.76, 7.14, 19.57], [-0.03, 7.05, 20.6], [-0.05, 8.82, 21.57], [1.74, 6.98, 22.1], [1.24, 8.68, 23.17], [-0.47, 8.35, 24.29], [-3.72, 7.03, 43.66], [-5.41, 6.84, 42.62], [-4.48, 8.55, 41.76], [-4.8, 5.63, 41.11], [-2.94, 5.47, 40.22], [-6.08, 8.2, 39.31], [-3.59, 6.78, 38.77], [-5.43, 6.89, 37.85], [-4.42, 8.44, 36.92], [-4.77, 5.58, 36.4], [-2.94, 5.47, 35.48], [-6.09, 8.2, 34.55], [-3.59, 6.78, 34.03], [-5.43, 6.89, 33.1], [-4.42, 8.44, 32.17], [-4.77, 5.58, 31.65], [-2.94, 5.47, 30.72], [-6.09, 8.21, 29.83], [-3.56, 6.76, 29.28], [-5.44, 6.88, 28.45], [-4.39, 8.39, 27.52], [-4.89, 5.63, 26.96], [-3.11, 5.6, 26.05], [-5.88, 8.16, 25.11], [1.27, 4.18, 43.66], [-0.42, 3.99, 42.62], [0.51, 5.7, 41.76], [0.19, 2.78, 41.11], [-5.08, 9.75, 40.22], [-1.09, 5.35, 39.31], [1.4, 3.93, 38.77], [-0.44, 4.04, 37.85], [0.57, 5.58, 36.92], [0.22, 2.73, 36.4], [-5.08, 9.74, 35.48], [-1.1, 5.35, 34.55], [1.4, 3.93, 34.03], [-0.44, 4.04, 33.1], [0.57, 5.58, 32.17], [0.22, 2.73, 31.65], [-5.08, 9.74, 30.72], [-1.09, 5.37, 29.77], [1.36, 3.95, 29.28], [-0.48, 4.08, 28.3], [0.59, 5.57, 27.3], [0.25, 2.73, 26.96], [-4.99, 9.67, 26.12], [-1.41, 5.18, 25.2], [-0.87, 8.45, 43.66], [-2.56, 8.27, 42.62], [-1.62, 9.97, 41.76], [-1.95, 7.05, 41.11], [-0.09, 6.9, 40.22], [-3.23, 9.62, 39.31], [-0.74, 8.2, 38.77], [-2.58, 8.32, 37.85], [-1.57, 9.86, 36.92], [-1.92, 7.01, 36.4], [-0.09, 6.89, 35.48], [-3.24, 9.63, 34.55], [-0.74, 8.2, 34.03], [-2.58, 8.32, 33.1], [-1.57, 9.86, 32.17], [-1.92, 7.01, 31.65], [-0.09, 6.89, 30.72], [-3.23, 9.62, 29.8], [-0.71, 8.2, 29.27], [-2.52, 8.31, 28.36], [-1.56, 9.89, 27.43], [-1.91, 7.12, 26.8], [-0.06, 6.78, 25.72], [-3.11, 9.49, 25.06], [-3.0, 12.73, 43.66], [2.43, 5.42, 42.62], [3.37, 7.12, 41.76], [-4.09, 11.33, 41.11], [-2.23, 11.17, 40.22], [1.76, 6.77, 39.31], [-2.88, 12.48, 38.77], [2.41, 5.47, 37.85], [3.42, 7.01, 36.92], [-4.06, 11.29, 36.4], [-2.22, 11.17, 35.48], [1.75, 6.78, 34.55], [-2.88, 12.48, 34.03], [2.41, 5.47, 33.1], [3.42, 7.01, 32.17], [-4.06, 11.29, 31.65], [-2.22, 11.17, 30.72], [1.74, 6.79, 29.79], [-2.92, 12.49, 29.33], [2.37, 5.47, 28.37], [3.43, 6.98, 27.47], [-4.05, 11.24, 27.01], [-2.3, 11.17, 26.02], [1.89, 7.01, 24.84], [-1.58, 2.75, 43.66], [0.29, 9.7, 42.62], [-2.34, 4.27, 41.76], [0.9, 8.48, 41.11], [-0.8, 1.19, 40.22], [-0.38, 11.05, 39.31], [-1.45, 2.5, 38.77], [0.27, 9.74, 37.85], [-2.28, 4.16, 36.92], [0.93, 8.43, 36.4], [-0.8, 1.19, 35.48], [-0.39, 11.06, 34.55], [-1.46, 2.5, 34.03], [0.27, 9.74, 33.1], [-2.28, 4.16, 32.17], [0.93, 8.43, 31.65], [-0.8, 1.19, 30.72], [-0.39, 11.04, 29.8], [-1.44, 2.49, 29.25], [0.3, 9.71, 28.3], [-2.37, 4.2, 27.46], [0.95, 8.43, 26.79], [-0.67, 1.17, 26.03], [-4.25, 4.26, 24.86]], "largest_force_eV_per_A": 0.022}, "notes_on_the_results": {"warnings": ["The interface has rearranged, moving an atom of O in HfO₂ by 2.6 Å. The work includes that, and another search could end elsewhere."]}, "run_times": ["structure search with the learned potential PET-MAD and D3 (246 atoms): 788 s on 16 vCPUs (AMD EPYC).", "r²SCAN+rVV10 potentials and edges of a bulk crystal in our DFT code, 2 runs (6 atoms): 4 to 6 s each on 16 vCPUs (AMD EPYC, Intel Xeon).", "HSE06 band edges of a bulk crystal in our DFT code, 2 runs (6 atoms): 5 to 7 s each on 16 vCPUs (AMD EPYC).", "r²SCAN+rVV10 relaxation of a slab in our DFT code, 3 runs (120 to 246 atoms): 87 to 2,157 s each on 16 vCPUs (AMD EPYC, Intel Xeon).", "r²SCAN+rVV10 single point of a slab in our DFT code, 3 runs (120 to 246 atoms): 54 to 362 s each on 16 vCPUs (AMD EPYC)."]}